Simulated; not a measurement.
{"film": "amorphous In–Ga–Zn oxide (In:Ga:Zn = 3:1:1)", "defect": "one added O", "series": "Added O atoms in amorphous In–Ga–Zn oxide (In:Ga:Zn = 3:1:1), from site to site", "method": "Plane-wave PAW DFT in our DFT code, at the one k-point (¼, ¼, ¼) and at the film's own fixed lattice. r²SCAN found the structures, with the middle of a smooth cutoff at 330 eV in the searches and then at 540 eV. HSE06, DD-PBE0 and HISS are single points at those structures, at 510 eV. DD-PBE0 has 1/ε∞ = 0.26 of exact exchange, by the film's calculated ε∞, and HISS is a double range-separated hybrid. An even number of electrons was relaxed without spin, and then tested for a lower magnetic state in r²SCAN, but in the hybrids only at a peroxide's saddles with a narrow gap. \"HSE06, relaxed\" is no single point, but has each structure converged again in HSE06. At each charge DFT relaxed starting structures about the site. Where a first round of those gave a form of the wanted sort, with an even number of electrons, a learned potential proposed more. The lowest form of that sort was taken, which needn't be the lowest in the cell. Where hops were searched, it then settled, step by step, into any lower minimum that it reaches with its charge kept, either over less than 0.2 eV or, if that minimum is no hop away, by a way no higher than its lowest hop. The film wasn't annealed about it. At −2 the added O is an oxide ion like the rest, and is taken to be the one that is left over when all O are matched to the perfect film's sites by the least movement. At 0 two O are bonded, as a peroxide. The first starts lay within about 3.5 Å of the chosen O, and were followed wherever they relaxed to. The charge −1, which has one hole within 4.2 Å of the added O, was searched from their forms. A single hole counts as trapped if two atoms have at least 0.45 of its spin in r²SCAN, by Hirshfeld's moments. r²SCAN tends to spread a hole, and to distort the film too little about it. It may find none where a hybrid would, and the hybrids' single points may bind one too weakly. That, or a missed form, would make the correlation energy U too low. So a hole was also relaxed in HSE06 directly, with the metals pushed back from one O near the defect, and the spin set there. It began from r²SCAN's lowest minimum, or from the form with no hole, and r²SCAN's starts may include its result. In \"HSE06, relaxed\", levels and comparisons between sites take the lower of the two forms, unless that hole went over 4.2 Å away. Where it's over 0.1 eV the lower, those comparisons leave out the other methods' values that involve this charge, as a film's means always do. They leave out those values in every method where HSE06's hole didn't stay at the defect, and r²SCAN's lies over 0.2 eV above one that spread or went elsewhere. A hop moves the defect by over 1.5 Å, or changes which anions are bonded to each other. It keeps its charge all the way, and in r²SCAN has a barrier back of at least 0.15 eV. Ways on which the charge leaves for a band weren't aimed at, and don't count. An oxide ion often moves by pushing on the next, so any O within 3 Å of it may make that move. But where the spare's own place moves no more than 1.5 Å, it's called a rearrangement, and isn't ranked among the ion's hops. A peroxide's paths were searched without spin, so a lower one on which its two holes part would be missed. A hop's barrier is r²SCAN's highest saddle over the start, with no zero-point energy or correction for images. Where it has several, those within 0.1 eV of that one were tested too, and some lower ones, as where its prefactor is large. So was every saddle at which a peroxide's bond is over 1.6 Å long, or shared with a third O, as the hybrids raise those. Its rate adds the waiting time over any of them that lengthens the wait by a quarter or more in some method. An untested one may still be the slowest. A rate is along that one way, and counts no time in any minimum but the start. A hop's end may fall further. A single hop may be undone, so these aren't the activation energies of diffusion. Climbing-image nudged elastic bands (NEBs) ran towards the likeliest neighbouring minima. A saddle was sought at each hump, and any that converged was relaxed down both sides, until saddles, or NEBs with no hump, joined the two ends, or a few rounds had run. The lowest hops found are given, with each sort of end in turn. Rates are from harmonic transition-state theory with quantum modes and no thermal expansion, times Skodje and Truhlar's tunnelling factor for a parabolic barrier. A prefactor is one saddle's rate divided by exp(−barrier/kT), so it includes the zero-point energy, which the barrier leaves out. Every method's rate has r²SCAN's prefactor, in which any other mode within 15 cm⁻¹ of zero counts as 15. The modes are the whole cell's, at the lower cutoff. Structures and charges are r²SCAN's. A way that was still unjoined after a few rounds of NEBs was dropped, unless those put it under every joined hop, in which case more were run. In, Ga and Zn count as bonded to O, F or N within 2.65, 2.35 and 2.5 Å, and to Cl within 0.35 more. Two anions are bonded within 2.1 Å, or 2.3 with Cl. A metal's count of O leaves out an added O₂. Its bond to O is broken or made if it passes that length by 0.15 Å on both sides.", "film's_making": "The film is modelled by 8 cubic, periodic and stoichiometric cells of 168 atoms, with no surface and no hydrogen of their own. A learned potential cooled each from a melt, at 10 K/ps from 1,900 to 700 K, at no pressure. r²SCAN relaxed the cells to zero pressure, though a cube keeps a shear stress of about 1 GPa, and aged them: it put a vacancy (neutral, and +2) or a proton at each O, or a hydride beside each metal atom, relaxed, undid that and relaxed again, and kept any form that was over 0.04 eV lower with no O–O or metal–metal bond. A wider search can still find lower ones. A sputtered or ALD film isn't made so, and its structure may differ.", "known_errors": "At 14 sites of seven such defects in two compositions, r²SCAN's search was repeated with about twice the starts and paths. Two, of F and Cl in an O's place, found lower starts and hadn't ended. Of the others' 14 lowest barriers, eight stayed within 0.05 eV, and six fell, by 3 to 23%, so a lower hop is often missed. Converged again in cells four times as large, in r²SCAN at the lower cutoff, 13 barriers moved by 0.06 eV (root mean square; 4% of their mean), and one of them by about 20%. Another, which moves 26 atoms, didn't converge there. At the same structures, 94 r²SCAN barriers, none of them O₂'s, differed in VASP by 0.05 eV (root mean square; 4% of their mean), and the oxide ion's by 9%. Against the RPA at the same structures, 131 barriers of F, Cl, N₂ and the oxide ion differed by 8% in r²SCAN, 4% in HSE06, 5% in DD-PBE0 and 14% in HISS (root mean squares, over their mean of 1.3 eV). But 31 of a peroxide were on average 5% under the RPA's in r²SCAN, and 28% over it in HSE06, 33% in DD-PBE0 and 55% in HISS. These defects' prefactors weren't tested, and nor was the harmonic approximation.", "lab_check": "We know of no measured barrier or rate that is surely this defect's, so these values are unchecked.", "cell": {"atoms": "In42 Ga14 Zn14 O98", "side_Å": 13.0, "film's_density_g/cm³": 6.27}, "site": "cell 3, site 136, an O that was chosen at random, apart from its cell's others", "charges": [{"charge": "−2", "start": {"it_is": "an oxide ion", "its_anions": [{"atom": "O", "its_metals_(and_how_many_O_each_has)": "Ga at 2.02 Å (5 O), In at 2.08 Å (5 O), In at 2.17 Å (6 O)", "Bader_charge_e": -1.28}]}, "other_charges'_lowest_forms,_with_electrons_at_the_conduction_edge": {"0": {"away_Å": 6.7, "over_this_start,_with_that_move_but_no_barrier_eV": {"r²SCAN": 1.2, "HSE06": 1.59, "DD-PBE0": 2.28, "HISS": 2.56, "HSE06, relaxed": 1.66}}, "−1": {"away_Å": 0.6, "over_this_start,_with_that_move_but_no_barrier_eV": {"r²SCAN": 0.92, "HSE06": 1.19, "DD-PBE0": 1.53, "HISS": 1.6, "HSE06, relaxed": 1.25}}}, "search": "22 relaxations at neighbouring places, 22 NEBs and 26 saddles, some of which may be the same", "hops": [{"hop": "the spare oxide ion moves on", "the_spare's_place_moves,_whichever_O_takes_it,_by_Å": 2.04, "saddles_on_the_way": 1, "film's_change": {"furthest_move": "O by 2.04 Å", "move_over_0.5_Å": "3 O and 1 In", "bonds_broken": "4 In–O and 2 Ga–O", "bonds_made": "5 In–O"}, "saddle": {"its_unstable_mode_moves_most": "O", "moving_O's_metals": "In at 2.10 Å (5 O), In at 2.15 Å (6 O), In at 2.21 Å (6 O)", "atoms_within_3.5_Å_of_the_moving_O_xyz": "O 0.00 0.00 0.00; In 0.31 1.97 -0.65; In -0.54 -1.35 1.59; In 1.37 -1.26 -1.20; O 1.45 0.77 -1.92; O -0.18 -2.63 -0.28; O -1.88 0.44 1.85; O 1.62 -1.32 1.98; Ga -3.12 0.15 0.54; In 2.81 0.34 1.42; O -0.30 3.01 1.23; In -1.95 0.49 -2.69; O 3.29 -0.86 -0.20; O -3.12 1.02 -1.05", "imaginary_wavenumber_cm⁻¹": 85}, "end": {"it_is": "an oxide ion", "its_anions": [{"atom": "O", "its_metals_(and_how_many_O_each_has)": "In at 2.12 Å (5 O), In at 2.20 Å (6 O), In at 2.21 Å (6 O), In at 2.32 Å (6 O)", "Bader_charge_e": -1.28}]}, "end_over_the_start_eV": {"r²SCAN": 0.52, "HSE06": 0.6, "DD-PBE0": 0.61, "HISS": 0.68, "HSE06, relaxed": 0.58}, "barrier's_range_across_methods": {"eV": 0.11, "percent_of_their_mean": 12}, "zero-point_change_eV": -0.01, "rates": {"100 °C": {"prefactor_THz": 4.5, "log10_of_the_rate_per_second": {"r²SCAN": 1.5, "HSE06": 0.9, "DD-PBE0": 0.8, "HISS": 0.0, "HSE06, relaxed": 1.0}, "range_in_decades": 1.5}, "250 °C": {"prefactor_THz": 4.5, "log10_of_the_rate_per_second": {"r²SCAN": 4.7, "HSE06": 4.2, "DD-PBE0": 4.2, "HISS": 3.6, "HSE06, relaxed": 4.3}, "range_in_decades": 1.1}, "400 °C": {"prefactor_THz": 4.5, "log10_of_the_rate_per_second": {"r²SCAN": 6.5, "HSE06": 6.1, "DD-PBE0": 6.1, "HISS": 5.6, "HSE06, relaxed": 6.2}, "range_in_decades": 0.8}}}], "barriers_of_the_other_hops_that_were_found,_in_r²SCAN_at_the_lower_cutoff_eV": [1.45]}, {"charge": "0", "start": {"it_is": "a peroxide ion", "bonds": ["O–O at 1.470 Å"], "its_anions": [{"atom": "O", "its_metals_(and_how_many_O_each_has)": "Ga at 1.95 Å (5 O), Zn at 2.14 Å (4 O), In at 2.30 Å (6 O)", "Bader_charge_e": -0.74}, {"atom": "O", "its_metals_(and_how_many_O_each_has)": "Zn at 2.09 Å (4 O), In at 2.26 Å (6 O), In at 2.43 Å (6 O)", "Bader_charge_e": -0.7}]}, "other_charges'_lowest_forms,_with_electrons_at_the_conduction_edge": {"−1": {"away_Å": 7.3, "over_this_start,_with_that_move_but_no_barrier_eV": {"r²SCAN": -0.28, "HSE06": -0.4, "DD-PBE0": -0.75, "HISS": -0.96, "HSE06, relaxed": -0.41}}, "−2": {"away_Å": 6.7, "over_this_start,_with_that_move_but_no_barrier_eV": {"r²SCAN": -1.2, "HSE06": -1.59, "DD-PBE0": -2.28, "HISS": -2.56, "HSE06, relaxed": -1.66}}}, "search": "36 relaxations at neighbouring places, 17 NEBs and 19 saddles, some of which may be the same", "hops": [{"hop": "the O–O bond passes to another pair of O", "saddles_on_the_way": 1, "film's_change": {"furthest_move": "O by 1.07 Å", "move_over_0.5_Å": "1 O and 1 Zn", "bonds_broken": "1 Zn–O", "bonds_made": "2 Zn–O"}, "saddle": {"its_unstable_mode_moves_most": "O", "bonds": ["O–O at 1.988 Å", "O–O at 1.824 Å"], "its_anions": [{"atom": "O", "its_metals_(and_how_many_O_each_has)": "Ga at 1.84 Å (4 O), Zn at 2.03 Å (5 O), In at 2.14 Å (6 O)", "Bader_charge_e": -1.1}, {"atom": "O", "its_metals_(and_how_many_O_each_has)": "Zn at 2.09 Å (5 O), In at 2.14 Å (6 O), In at 2.17 Å (6 O)", "Bader_charge_e": -0.95}, {"atom": "O", "its_metals_(and_how_many_O_each_has)": "Zn at 2.05 Å (5 O), In at 2.28 Å (6 O), In at 2.30 Å (6 O)", "Bader_charge_e": -0.69}], "moving_O's_metals": "Zn at 2.05 Å (5 O), In at 2.28 Å (6 O), In at 2.30 Å (6 O)", "atoms_within_3.5_Å_of_the_moving_O_xyz": "O 0.00 0.00 0.00; O -1.59 0.60 0.67; O 1.73 -0.96 -0.21; Zn -0.83 -1.19 1.45; In -0.32 0.19 -2.25; In -0.18 2.20 0.63; O -0.78 2.19 -1.55; O -0.73 -2.70 -0.01; Ga 0.99 -2.48 -0.93; O 0.83 -1.93 2.27; O -2.33 -0.78 -1.94; Zn 3.06 0.10 -1.32; O 1.79 0.37 -2.81; O 0.29 -2.11 -2.60; O 1.73 2.82 0.81; O 0.03 1.56 3.03; In -3.45 0.17 -0.36", "imaginary_wavenumber_cm⁻¹": 260}, "end": {"it_is": "a peroxide ion", "bonds": ["O–O at 1.531 Å"], "its_anions": [{"atom": "O", "its_metals_(and_how_many_O_each_has)": "In at 2.16 Å (6 O), In at 2.18 Å (6 O)", "Bader_charge_e": -0.75}, {"atom": "O", "its_metals_(and_how_many_O_each_has)": "Zn at 1.96 Å (4 O), In at 2.26 Å (6 O), In at 2.36 Å (6 O)", "Bader_charge_e": -0.7}]}, "end_over_the_start_eV": {"r²SCAN": 0.59, "HSE06": 0.6, "DD-PBE0": 0.6, "HISS": 0.64, "HSE06, relaxed": 0.58}, "barrier's_range_across_methods": {"eV": 0.62, "percent_of_their_mean": 56}, "zero-point_change_eV": -0.03, "rates": {"100 °C": {"prefactor_THz": 29.0, "log10_of_the_rate_per_second": {"r²SCAN": 2.9, "HSE06": -1.5, "DD-PBE0": -2.0, "HISS": -5.5, "HSE06, relaxed": -1.5}, "range_in_decades": 8.4}, "250 °C": {"prefactor_THz": 25.0, "log10_of_the_rate_per_second": {"r²SCAN": 5.9, "HSE06": 2.7, "DD-PBE0": 2.4, "HISS": -0.1, "HSE06, relaxed": 2.7}, "range_in_decades": 6.0}, "400 °C": {"prefactor_THz": 23.0, "log10_of_the_rate_per_second": {"r²SCAN": 7.5, "HSE06": 5.1, "DD-PBE0": 4.8, "HISS": 2.8, "HSE06, relaxed": 5.1}, "range_in_decades": 4.7}}}], "barriers_of_the_other_hops_that_were_found,_in_r²SCAN_at_the_lower_cutoff_eV": [0.99, 1.24, 1.35, 1.5, 1.61, 1.68, 2.09], "notes": ["r²SCAN's search also met a minimum 0.11 eV under the start, with the defect 3.1 Å away and 9 of the atoms moved by over 0.5 Å.", "In r²SCAN, HSE06, DD-PBE0, HISS and relaxed HSE06, another charge's lowest form lies under the top of every hop that was found, so it may sooner change its charge in a film that has free electrons. Doing so in place may take more."]}], "note_on_the_runs": "A run of rough relaxations has up to four, with the time of all and the steps of the longest.", "run_times": ["rough r²SCAN relaxations of a search, in our DFT code, 15 runs (169 atoms): 201 to 2,891 s each on 4 vCPUs (AMD EPYC, Intel Xeon).", "rough r²SCAN bands, with their saddles and descents, in our DFT code, 39 runs (169 atoms): 290 to 6,692 s each on 4 vCPUs (AMD EPYC, Intel Xeon).", "r²SCAN relaxation and single point, in our DFT code, 3 runs (169 atoms): 192 to 750 s each on 8 vCPUs (AMD EPYC, Intel Xeon).", "single points in HSE06, DD-PBE0, HISS, with the search for lower states, in our DFT code, 5 runs (169 atoms): 41 to 53 s each on one H100.", "HSE06 relaxation and single point, in our DFT code, 3 runs (169 atoms): 23 to 28 s each on one H100.", "the whole cell's rough r²SCAN force constants, by finite differences, in our DFT code, 5 runs (169 atoms): 185 to 236 s each on one H100.", "r²SCAN saddle search and single point, in our DFT code, 2 runs (169 atoms): 213 to 370 s each on 8 vCPUs (AMD EPYC).", "HSE06 saddle search and single point, in our DFT code, 2 runs (169 atoms): 30 to 59 s each on one H100."]}